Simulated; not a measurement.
{"material": "amorphous Si₉₂Y₈ oxide", "family": "silicate, aluminate and oxynitride glasses", "design": {"Al": 0, "Mg": 0, "Sr": 0, "La": 0, "Y": 8, "Sc": 0, "Ta": 0, "Ti": 0, "nitrogen": 0}, "nominal_atomic_percent": {"Si": 31.08, "Y": 2.7, "O": 66.22}, "method": "One small cell of this glass, which a learned potential quenched from the melt. r²SCAN in the DFT code relaxed the atoms without spin, in a cell whose volume the potential had set, and HSE06 was run on the result. A gap lies between a cell's highest filled and lowest empty levels at Γ, so tail and defect states count. The formation energy is from the elements' crystals and O₂ and N₂ molecules, with no correction. The quench is many orders of magnitude faster than any real melt's, and the glass has no hydrogen or pores, so a deposited film may be denser or lighter. This composition may crystallise or unmix when it is really melted.", "check_against_measurements": "None of these values has been checked against measurements.", "atoms_in_the_cell": {"O": 53, "Si": 25, "Y": 2}, "shows_crystalline_order": false, "formation_energy_ev_per_atom": -2.975, "r2scan_gap_ev": 5.209, "hse06_gap_ev": 6.302, "relaxation": {"converged": true, "steps": 7, "energy_change_ev": -0.077, "largest_force_left_ev_per_angstrom": 0.038}, "structure_from_the_learned_potential": {"cubic_cell_side_angstrom": 10.678, "positions_angstrom": {"O": [[0.635, 1.866, 4.226], [5.188, 1.099, 4.51], [0.913, 2.59, 1.18], [9.196, 1.137, 5.537], [1.306, 8.486, 6.509], [4.505, 10.163, 6.591], [8.98, 7.894, 7.817], [0.86, 1.617, 9.564], [10.361, 6.05, 1.638], [6.801, 9.31, 7.445], [9.268, 2.59, 7.669], [0.586, 0.796, 7.167], [9.117, 3.341, 3.906], [2.959, 1.408, 3.139], [5.059, 7.639, 6.527], [5.782, 8.573, 0.617], [1.447, 10.671, 0.854], [5.56, 1.984, 9.852], [4.583, 5.662, 4.997], [6.825, 4.844, 3.739], [6.921, 3.622, 8.32], [0.512, 7.732, 4.107], [9.064, 0.997, 2.954], [4.669, 8.678, 8.891], [0.591, 6.744, 8.527], [9.2, 6.687, 10.122], [1.296, 9.69, 9.124], [1.662, 10.116, 4.397], [3.05, 4.474, 0.732], [5.341, 1.927, 7.044], [9.185, 5.901, 4.287], [0.339, 8.326, 0.518], [5.675, 4.144, 0.604], [5.089, 1.781, 1.741], [3.034, 8.63, 0.244], [8.956, 10.607, 7.891], [0.267, 6.096, 6.143], [3.104, 7.863, 4.722], [4.176, 3.72, 8.633], [4.525, 6.484, 10.493], [7.372, 10.436, 1.406], [9.614, 0.829, 0.451], [3.022, 0.995, 8.545], [9.086, 5.175, 8.111], [7.909, 4.238, 6.011], [1.122, 5.108, 3.923], [7.87, 9.245, 9.813], [2.919, 1.407, 5.723], [2.796, 6.373, 6.909], [4.721, 5.769, 2.38], [8.438, 8.054, 1.405], [4.549, 3.48, 3.64], [7.569, 2.327, 1.062]], "Si": [[1.509, 0.508, 8.476], [8.249, 4.598, 4.481], [3.877, 6.866, 5.778], [9.686, 1.842, 4.172], [9.783, 7.286, 0.823], [5.497, 2.858, 8.377], [5.24, 8.977, 7.4], [4.485, 0.996, 6.021], [4.495, 1.913, 3.264], [1.281, 6.939, 7.076], [2.012, 1.024, 4.412], [9.623, 6.603, 8.595], [0.478, 1.249, 0.445], [6.033, 2.56, 0.65], [1.648, 8.597, 4.899], [1.548, 9.258, 0.014], [4.498, 8.111, 10.396], [7.35, 9.01, 0.645], [9.664, 1.123, 7.09], [0.102, 6.182, 4.521], [8.181, 9.253, 8.245], [8.31, 3.901, 7.538], [5.205, 4.952, 3.706], [4.485, 5.247, 0.851], [8.393, 0.983, 1.497]], "Y": [[3.033, 2.641, 9.977], [1.132, 4.572, 1.931]]}}, "structure_relaxed_by_dft": {"cubic_cell_side_angstrom": 10.678, "positions_angstrom": {"O": [[0.628, 1.832, 4.244], [5.175, 1.136, 4.508], [0.898, 2.603, 1.233], [9.174, 1.154, 5.56], [1.318, 8.443, 6.488], [4.518, 10.16, 6.573], [9.007, 7.906, 7.829], [0.887, 1.653, 9.6], [10.395, 6.107, 1.672], [6.808, 9.281, 7.403], [9.246, 2.597, 7.7], [0.563, 0.821, 7.2], [9.133, 3.331, 3.913], [2.943, 1.416, 3.141], [5.031, 7.621, 6.525], [5.783, 8.565, 0.625], [1.474, 0.028, 0.856], [5.576, 1.982, 9.861], [4.607, 5.653, 4.982], [6.829, 4.784, 3.718], [6.899, 3.642, 8.315], [0.489, 7.732, 4.092], [9.069, 0.977, 2.971], [4.687, 8.686, 8.885], [0.606, 6.717, 8.505], [9.245, 6.695, 10.129], [1.288, 9.732, 9.144], [1.678, 10.098, 4.395], [3.09, 4.464, 0.742], [5.335, 1.934, 7.049], [9.157, 5.899, 4.261], [0.349, 8.363, 0.528], [5.703, 4.146, 0.604], [5.058, 1.792, 1.727], [3.044, 8.643, 0.23], [8.932, 10.621, 7.913], [0.222, 6.094, 6.118], [3.084, 7.825, 4.699], [4.162, 3.697, 8.663], [4.527, 6.487, 10.479], [7.362, 10.434, 1.403], [9.619, 0.821, 0.465], [3.018, 1.004, 8.533], [9.064, 5.189, 8.116], [7.915, 4.221, 6.003], [1.1, 5.116, 3.916], [7.845, 9.224, 9.807], [2.922, 1.389, 5.715], [2.778, 6.318, 6.863], [4.76, 5.797, 2.358], [8.45, 8.069, 1.403], [4.52, 3.503, 3.59], [7.569, 2.317, 1.104]], "Si": [[1.502, 0.54, 8.495], [8.252, 4.585, 4.471], [3.86, 6.844, 5.753], [9.681, 1.834, 4.188], [9.8, 7.312, 0.836], [5.488, 2.859, 8.38], [5.24, 8.961, 7.381], [4.489, 0.999, 6.025], [4.476, 1.93, 3.259], [1.27, 6.896, 7.042], [2.008, 1.004, 4.416], [9.64, 6.613, 8.594], [0.483, 1.276, 0.474], [6.043, 2.563, 0.66], [1.638, 8.572, 4.883], [1.558, 9.289, 0.021], [4.508, 8.113, 10.389], [7.35, 9.004, 0.645], [9.641, 1.136, 7.11], [0.069, 6.186, 4.496], [8.174, 9.239, 8.237], [8.295, 3.91, 7.534], [5.218, 4.958, 3.677], [4.511, 5.25, 0.841], [8.4, 0.969, 1.511]], "Y": [[3.071, 2.57, 10.041], [1.171, 4.617, 1.925]]}}, "run_times": ["a learned potential's quench at 7 K/ps in LAMMPS, 4 melts to a run, 4 runs (400 to 402 atoms): 3,536 to 4,125 s each on 4 vCPUs (AMD EPYC).", "a learned potential's quench of 6 small cells in LAMMPS (80 atoms): 284 s on 4 vCPUs (AMD EPYC).", "r²SCAN relaxation, 6 runs (80 atoms): 18 to 53 s each on 16 vCPUs (AMD EPYC).", "r²SCAN single point, 6 runs (80 atoms): 6 to 14 s each on 16 vCPUs (AMD EPYC, Intel Xeon).", "HSE06 single point, 6 runs (80 atoms): 16 to 30 s each on 16 vCPUs (AMD EPYC, Intel Xeon)."]}